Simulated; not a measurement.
{"series": "Thermal ALD on Rh(111) with HCOOH", "what_changes": "the metal's precursor", "about": "These values are gathered from the members' own records, and the series may have further members that aren't given here. A pair of members is compared in the methods that have both. The methods disagree on it if two put it in opposite orders, each by more than any stated margin, and it's otherwise too close to tell if one is within that margin. Signs are counted likewise. A percentage is null where the mean size is within the margin. Agreement between methods doesn't show that they're right.", "quantities": [{"quantity": "the lowest temperature at which the film grows, limited or not, in K", "methods_and_checks": ["Our own mean-field simulations of thermal ALD on one face of the film, every 25 °C from 50 to 650 °C, with rate constants from plane-wave DFT: rev-vdW-DF2's structures and vibrations, and each functional's single points. Doses are 10 Pa of the precursor for 2 s and 100 Pa of each co-reactant for 10 s. optB88-vdW is close kin to rev-vdW-DF2, and RPBE has no dispersion, which can give a molecule a false barrier to landing. The model has only the film's own surface and buries free carbon only where a quantity says so, so it can miss the decomposition that ends a real window. It assumes that by-products never return, so that an uphill cycle can run, that a dose of Si or B limits itself, and that just one layer of a compound film can react in a cycle, and mixes freely. It also assumes that H and a co-reactant's own species don't crowd the precursor's, though in DFT's layers they do. Many windows rest on that, so a note gives rev-vdW-DF2's value with shared crowding where it differs. Each cycle has its own list of steps, whose choice can change a carbon-bearing precursor's growth hundreds of times, and decide whether there is any. A full layer can jam, since a step's products need their whole size in it, which can give a false lack of growth. Growth counts as the film's where it's near its composition, the precursor doesn't go on depositing with its residues, and no one foreign solid stays favoured, with over one atom a nm² of its foreign elements on the face, through all the doses (in unlimited growth, the precursor's) of the last cycle, or of most of the last ones where they swing. One usually is after some dose, so a real film may be impure. Growth doesn't count as self-limited where a longer dose of the precursor, or of a co-reactant with Al or Zn, was found to raise the deposit steeply, to several layers. All four functionals put every checked deposition from a halide, a carbonyl or RuO4 too far uphill, by about half of its enthalpy's mean size, so a lack of growth, or etching, may be false even where they agree. This model missed our pass mark against published processes (70% of each outcome right, and temperatures within 50 K, better than guessing their median and 75% in order). So did an earlier version, whose cases guided its changes. It ran at its own doses, on flat faces, and is fitted to no case, but wasn't built blind to any. Growth counted, self-limited or not, at any temperature that the paper tried, unless one foreign solid stayed favoured. The figures are rev-vdW-DF2's. Its new cases are too few for a pass. Of 6 processes that grew the metal, it grew it in 3, but all of those are just old cases with one more dose. In 6 that grew an oxide or a nitride, it grew no metal, but nothing else either. For 7 precursors, its temperatures of decomposition were a mean 219 K from the published ones (42% of the absolute temperature; +162 K with its sign), or 120 K (23%; +40 K) if their carbon can become graphite, against 85 K for guessing their median. Many of the published ones are only upper bounds, and one is disputed. On the old cases, which are no test of the changes, it grew the metal in 19 of the 24 that did (RPBE in 4, and rev-vdW-DF2 in 2 if every adsorbate crowds every other), and wrongly in 3 of the 11 that didn't. It was off by 78 K (16%; +58 K) in 18 lowest reported temperatures of growth, against 47 K for guessing, and by 267 K (50%; +255 K) in 8 of decomposition, or 126 K (24%; +37 K) with graphite, against 86 K. Temperatures outside 50 to 650 °C count as those ends, and without graphite 9 of the 15 precursors didn't decompose below 650 °C. Most of the processes that grew the metal burn the ligands of Ru, Rh or Ir, and none confirms the model's growth from a chloride, or of a silicide or an aluminide. The model also missed our pass mark on published processes for Co, Cu, Ni, Pt, W and four nitrides, with no silicide or aluminide among them. They were listed beforehand, but the model was then changed after runs on closely related cycles, and a few weren't calculated. In rev-vdW-DF2 it grew the metal in 13 of 15 that did (7 if every adsorbate crowds every other, and 4 in RPBE), though two of those were only a Cu precursor's own decomposition. The count stayed at 13 until more of nitrogen's steps were added, which made it 14, but that came after these results had been seen, so the gain is no test. It grew the metal in just 2 of 12 more that had been set aside as poorer tests. It grew a conducting nitride in 2 of 10 that did, and only from 450 °C. Of 28 that gave an oxide, another nitride or nothing, it wrongly grew the conductor in 11 (4 with that crowding), and nothing in 14. With O₂ or O₃ as the only co-reactant, all 12 processes of Co, Cu, Ni and W really gave oxides, but it gave the metal in 7. It was off by a mean 122 K (23% of the absolute temperature; +89 K with its sign) in 11 lowest reported temperatures of growth, most of all on the nitrides, against 79 K for guessing their median. In 11 temperatures of decomposition, many only bounds and none on Cu or Ni, it was off by 264 K (51%; +264 K), or 135 K (26%; +84 K) with graphite, against 66 K. Those figures count as 650 °C the 2 that didn't grow below that, and the 7 that didn't decompose (1 with graphite)."], "members": [{"member": "Rh(C2H4)2(acac)", "note": "None up to 923 K in RPBE. The cycles already deposit from 548 K in rev-vdW-DF2 (solid C), 548 K in r²SCAN+rVV10 (solid C) and 523 K in optB88-vdW (solid C), and only the favouring of that solid keeps this from counting. How much of it would form wasn't calculated. The precursor's carbon has no sink in the model's main runs, so any that stays shuts the face, and limits the growth by assumption. A lack of deposition by the precursor alone, or a window's upper end, is therefore no sign that it's stable. In the other limit, if its carbon can also become graphite with no barrier, which may be too easy, the precursor alone first goes on depositing at 150 °C in rev-vdW-DF2. Only bare C atoms and chains become graphite, so any other fragments can jam the face, and delay that by over 100 K.", "rev-vdW-DF2": 698.0, "r²SCAN+rVV10": 723.0}, {"member": "Rh(C2H4)2Cp", "note": "None up to 923 K in RPBE. How much of it would form wasn't calculated. The precursor's carbon has no sink in the model's main runs, so any that stays shuts the face, and limits the growth by assumption. A lack of deposition by the precursor alone, or a window's upper end, is therefore no sign that it's stable. In the other limit, if its carbon can also become graphite with no barrier, which may be too easy, the precursor alone first goes on depositing at 350 °C in rev-vdW-DF2. Only bare C atoms and chains become graphite, so any other fragments can jam the face, and delay that by over 100 K.", "rev-vdW-DF2": 723.0, "r²SCAN+rVV10": 773.0}, {"member": "Rh(CH2CHCH2)(CO)2", "note": "None up to 923 K in rev-vdW-DF2, r²SCAN+rVV10, optB88-vdW and RPBE. How much of it would form wasn't calculated. The precursor's carbon has no sink in the model's main runs, so any that stays shuts the face, and limits the growth by assumption. A lack of deposition by the precursor alone, or a window's upper end, is therefore no sign that it's stable. Only bare C atoms and chains become graphite, so any other fragments can jam the face, and delay that by over 100 K."}, {"member": "Rh(CH2CHCH2)3", "note": "None up to 923 K in rev-vdW-DF2, r²SCAN+rVV10, optB88-vdW and RPBE. How much of it would form wasn't calculated. As the precursor lands, a ligand already lets go of much of its hold on the metal, so its binding includes that, and its first barriers aren't those of the whole molecule. Whether a search finds such a form is partly chance, and can make similar precursors' binding differ by over 2 eV. The precursor's carbon has no sink in the model's main runs, so any that stays shuts the face, and limits the growth by assumption. A lack of deposition by the precursor alone, or a window's upper end, is therefore no sign that it's stable. In the other limit, if its carbon can also become graphite with no barrier, which may be too easy, the precursor alone first goes on depositing at 175 °C in rev-vdW-DF2. Only bare C atoms and chains become graphite, so any other fragments can jam the face, and delay that by over 100 K. At 50 °C in optB88-vdW the cycles don't settle, but swing, and their mean is given. Such swings need the model's uniform layer, and may not be real."}, {"member": "Rh(CH2CHCHCH2)Cp", "note": "None up to 923 K in RPBE. How much of it would form wasn't calculated. As the precursor lands, a ligand already lets go of much of its hold on the metal, so its binding includes that, and its first barriers aren't those of the whole molecule. Whether a search finds such a form is partly chance, and can make similar precursors' binding differ by over 2 eV. The precursor's carbon has no sink in the model's main runs, so any that stays shuts the face, and limits the growth by assumption. A lack of deposition by the precursor alone, or a window's upper end, is therefore no sign that it's stable. In the other limit, if its carbon can also become graphite with no barrier, which may be too easy, the precursor alone first goes on depositing at 450 °C in rev-vdW-DF2. Only bare C atoms and chains become graphite, so any other fragments can jam the face, and delay that by over 100 K.", "rev-vdW-DF2": 748.0, "r²SCAN+rVV10": 798.0}, {"member": "Rh(EtCp)(CO)2", "note": "None up to 923 K in optB88-vdW and RPBE. With shared crowding, none. How much of it would form wasn't calculated. The precursor's carbon has no sink in the model's main runs, so any that stays shuts the face, and limits the growth by assumption. A lack of deposition by the precursor alone, or a window's upper end, is therefore no sign that it's stable. In the other limit, if its carbon can also become graphite with no barrier, which may be too easy, the precursor alone first goes on depositing at 325 °C in rev-vdW-DF2. Only bare C atoms and chains become graphite, so any other fragments can jam the face, and delay that by over 100 K. Growth counts as self-limited at 125 °C in RPBE, though it's unlimited at a lower temperature. Only thresholds tell the two apart, so it may still rise in step with the dose.", "rev-vdW-DF2": 798.0, "r²SCAN+rVV10": 823.0}, {"member": "Rh(EtCp)(chd)", "note": "None up to 923 K in RPBE. How much of it would form wasn't calculated. The precursor's carbon has no sink in the model's main runs, so any that stays shuts the face, and limits the growth by assumption. A lack of deposition by the precursor alone, or a window's upper end, is therefore no sign that it's stable. In the other limit, if its carbon can also become graphite with no barrier, which may be too easy, the precursor alone first goes on depositing at 325 °C in rev-vdW-DF2. Only bare C atoms and chains become graphite, so any other fragments can jam the face, and delay that by over 100 K.", "rev-vdW-DF2": 748.0, "r²SCAN+rVV10": 823.0}, {"member": "Rh(EtCp)(cod)", "note": "None up to 923 K in RPBE. How much of it would form wasn't calculated. At 475 °C rev-vdW-DF2 favours solid C after Rh(EtCp)(cod), by 0.88 eV an atom. The model keeps such atoms on top, for another dose to remove, so a real film may be less pure, or that solid. The precursor's carbon has no sink in the model's main runs, so any that stays shuts the face, and limits the growth by assumption. A lack of deposition by the precursor alone, or a window's upper end, is therefore no sign that it's stable. In the other limit, if its carbon can also become graphite with no barrier, which may be too easy, the precursor alone first goes on depositing at 325 °C in rev-vdW-DF2. Only bare C atoms and chains become graphite, so any other fragments can jam the face, and delay that by over 100 K.", "rev-vdW-DF2": 748.0, "r²SCAN+rVV10": 823.0}, {"member": "Rh(Me-amd)(CO)2", "note": "None up to 923 K in rev-vdW-DF2, r²SCAN+rVV10 and optB88-vdW. The cycles already deposit from 548 K in rev-vdW-DF2 (solid C), 573 K in r²SCAN+rVV10 (solid C) and 548 K in optB88-vdW (solid C), and only the favouring of that solid keeps this from counting. How much of it would form wasn't calculated. The precursor's carbon has no sink in the model's main runs, so any that stays shuts the face, and limits the growth by assumption. A lack of deposition by the precursor alone, or a window's upper end, is therefore no sign that it's stable. In the other limit, if its carbon can also become graphite with no barrier, which may be too easy, the precursor alone first goes on depositing at 275 °C in rev-vdW-DF2. Only bare C atoms and chains become graphite, so any other fragments can jam the face, and delay that by over 100 K. Growth counts as self-limited at 150 to 550 °C in RPBE, though it's unlimited at a lower temperature. Only thresholds tell the two apart, so it may still rise in step with the dose.", "RPBE": 348.0}, {"member": "Rh(MeCp)(chd)", "note": "None up to 923 K in RPBE. How much of it would form wasn't calculated. The precursor's carbon has no sink in the model's main runs, so any that stays shuts the face, and limits the growth by assumption. A lack of deposition by the precursor alone, or a window's upper end, is therefore no sign that it's stable. In the other limit, if its carbon can also become graphite with no barrier, which may be too easy, the precursor alone first goes on depositing at 375 °C in rev-vdW-DF2. Only bare C atoms and chains become graphite, so any other fragments can jam the face, and delay that by over 100 K.", "rev-vdW-DF2": 723.0, "r²SCAN+rVV10": 798.0}, {"member": "Rh(acac)(CO)2", "note": "None up to 923 K in rev-vdW-DF2, r²SCAN+rVV10 and optB88-vdW. How much of it would form wasn't calculated. The precursor's carbon has no sink in the model's main runs, so any that stays shuts the face, and limits the growth by assumption. A lack of deposition by the precursor alone, or a window's upper end, is therefore no sign that it's stable. In the other limit, if its carbon can also become graphite with no barrier, which may be too easy, the precursor alone first goes on depositing at 150 °C in rev-vdW-DF2. Only bare C atoms and chains become graphite, so any other fragments can jam the face, and delay that by over 100 K. Near or below the simulated amounts of CHC*, DFT's layers rebuild the face or react, so their saturation is unsure, and a real face may go on reacting.", "RPBE": 873.0}, {"member": "Rh(acac)(cod)", "note": "None up to 923 K in RPBE. How much of it would form wasn't calculated. The precursor's carbon has no sink in the model's main runs, so any that stays shuts the face, and limits the growth by assumption. A lack of deposition by the precursor alone, or a window's upper end, is therefore no sign that it's stable. In the other limit, if its carbon can also become graphite with no barrier, which may be too easy, the precursor alone first goes on depositing at 375 °C in rev-vdW-DF2. Only bare C atoms and chains become graphite, so any other fragments can jam the face, and delay that by over 100 K.", "rev-vdW-DF2": 723.0, "r²SCAN+rVV10": 773.0}, {"member": "Rh(acac)3", "note": "None up to 923 K in RPBE. The cycles already deposit from 598 K in rev-vdW-DF2 (solid C), 598 K in r²SCAN+rVV10 (solid C) and 573 K in optB88-vdW (solid C), and only the favouring of that solid keeps this from counting. How much of it would form wasn't calculated. At 400 °C rev-vdW-DF2 favours solid C after Rh(acac)3, by 0.89 eV an atom. The model keeps such atoms on top, for another dose to remove, so a real film may be less pure, or that solid. The precursor's carbon has no sink in the model's main runs, so any that stays shuts the face, and limits the growth by assumption. A lack of deposition by the precursor alone, or a window's upper end, is therefore no sign that it's stable. In the other limit, if its carbon can also become graphite with no barrier, which may be too easy, the precursor alone first goes on depositing at 225 °C in rev-vdW-DF2. Only bare C atoms and chains become graphite, so any other fragments can jam the face, and delay that by over 100 K.", "rev-vdW-DF2": 673.0, "r²SCAN+rVV10": 723.0}, {"member": "Rh(cod)Cp", "note": "None up to 923 K in RPBE. How much of it would form wasn't calculated. The precursor's carbon has no sink in the model's main runs, so any that stays shuts the face, and limits the growth by assumption. A lack of deposition by the precursor alone, or a window's upper end, is therefore no sign that it's stable. In the other limit, if its carbon can also become graphite with no barrier, which may be too easy, the precursor alone first goes on depositing at 375 °C in rev-vdW-DF2. Only bare C atoms and chains become graphite, so any other fragments can jam the face, and delay that by over 100 K.", "rev-vdW-DF2": 723.0, "r²SCAN+rVV10": 773.0}, {"member": "Rh(hfac)(CO)2", "note": "With shared crowding, 623 K. The cycles already deposit from 523 K in rev-vdW-DF2 (solid C), 548 K in r²SCAN+rVV10 (solid C) and 498 K in optB88-vdW (solid C), and only the favouring of that solid keeps this from counting. How much of it would form wasn't calculated. At 400 °C rev-vdW-DF2 favours solid RhF3 after Rh(hfac)(CO)2, by 0.03 eV an atom; and C after HCOOH, by 0.07 eV an atom. The model keeps such atoms on top, for another dose to remove, so a real film may be less pure, or that solid. The precursor's carbon has no sink in the model's main runs, so any that stays shuts the face, and limits the growth by assumption. A lack of deposition by the precursor alone, or a window's upper end, is therefore no sign that it's stable. In the other limit, if its carbon can also become graphite with no barrier, which may be too easy, the precursor alone still stops up to 650 °C in rev-vdW-DF2. Other residues, or fragments that don't reach bare C, can still shut the face, so that is no sign of stability either. At 475 °C in RPBE the cycles don't settle, but swing, and their mean is given. Such swings need the model's uniform layer, and may not be real.", "rev-vdW-DF2": 673.0, "r²SCAN+rVV10": 698.0, "RPBE": 748.0}, {"member": "RhCl3", "note": "With shared crowding, 498 K. In rev-vdW-DF2, if it is as volatile as RhI3, RhCl3's dose is over 10,000 times its vapour pressure at 50 to 575 °C, so it would probably just condense there. The model doesn't let it, so any growth there may be false.", "rev-vdW-DF2": 473.0, "r²SCAN+rVV10": 473.0, "RPBE": 423.0}, {"member": "RhCp(CO)2", "note": "None up to 923 K in RPBE. With shared crowding, 798 K. How much of it would form wasn't calculated. The precursor's carbon has no sink in the model's main runs, so any that stays shuts the face, and limits the growth by assumption. A lack of deposition by the precursor alone, or a window's upper end, is therefore no sign that it's stable. In the other limit, if its carbon can also become graphite with no barrier, which may be too easy, the precursor alone first goes on depositing at 400 °C in rev-vdW-DF2. Only bare C atoms and chains become graphite, so any other fragments can jam the face, and delay that by over 100 K. ", "rev-vdW-DF2": 773.0, "r²SCAN+rVV10": 798.0}, {"member": "RhF6", "note": "How much of it would form wasn't calculated. At 350 °C rev-vdW-DF2 favours solid RhF3 after RhF6, by 0.72 eV an atom. The model keeps such atoms on top, for another dose to remove, so a real film may be less pure, or that solid. That rate is an upper bound, and the pressure can be several powers of ten off, so any etching, onset or end of growth there is unsure. At 150 °C in r²SCAN+rVV10; 150 °C in optB88-vdW the cycles don't settle, but swing, and their mean is given. Such swings need the model's uniform layer, and may not be real. Up to 400 °C the film is etched as RhF4 in only some functionals (350 to 375 °C in RPBE), so that may be their error. Up to 400 °C the film is etched as RhF5 in only some functionals (400 °C in RPBE), so that may be their error. Near or below the simulated amounts of F*, DFT's layers rebuild the face or react, so their saturation is unsure, and a real face may go on reacting.", "rev-vdW-DF2": 398.0, "r²SCAN+rVV10": 448.0, "RPBE": 548.0}, {"member": "RhH(CO)4", "note": "Perhaps lower in rev-vdW-DF2, optB88-vdW and RPBE. The precursor's carbon has no sink in the model's main runs, so any that stays shuts the face, and limits the growth by assumption. A lack of deposition by the precursor alone, or a window's upper end, is therefore no sign that it's stable. In the other limit, if its carbon can also become graphite with no barrier, which may be too easy, the precursor alone first goes on depositing at 75 °C in rev-vdW-DF2. Only bare C atoms and chains become graphite, so any other fragments can jam the face, and delay that by over 100 K.", "rev-vdW-DF2": 323.0, "r²SCAN+rVV10": 373.0, "RPBE": 323.0}, {"member": "RhH(PF3)4", "note": "None up to 923 K in rev-vdW-DF2, optB88-vdW and RPBE. Only thresholds tell the two apart, so it may still rise in step with the dose. ", "r²SCAN+rVV10": 398.0}, {"member": "[RhCl(CO)2]2", "note": "With shared crowding, 523 K. The precursor's carbon has no sink in the model's main runs, so any that stays shuts the face, and limits the growth by assumption. A lack of deposition by the precursor alone, or a window's upper end, is therefore no sign that it's stable. In the other limit, if its carbon can also become graphite with no barrier, which may be too easy, the precursor alone first goes on depositing at 250 °C in rev-vdW-DF2. Only bare C atoms and chains become graphite, so any other fragments can jam the face, and delay that by over 100 K. RhCl3 (which is assumed to be as volatile as RhI3) leaves as fast as its vapour pressure in the model allows at 475 to 650 °C in rev-vdW-DF2; 550 to 650 °C in r²SCAN+rVV10; 525 to 650 °C in optB88-vdW. That rate is an upper bound, and the pressure can be several powers of ten off, so any etching, onset or end of growth there is unsure. At 150 °C in optB88-vdW the cycles don't settle, but swing, and their mean is given. Such swings need the model's uniform layer, and may not be real. At 125 °C in rev-vdW-DF2 the face grows under a layer of RhCl3*, whose volatility is assumed and whose size is rough, so that growth may be false.", "rev-vdW-DF2": 398.0, "r²SCAN+rVV10": 448.0, "RPBE": 423.0}, {"member": "[RhCl(PF3)2]2", "note": "With shared crowding, 498 K. RhCl3 (which is assumed to be as volatile as RhI3) leaves as fast as its vapour pressure in the model allows at 550 to 625 °C in r²SCAN+rVV10; 525 °C in optB88-vdW. That rate is an upper bound, and the pressure can be several powers of ten off, so any etching, onset or end of growth there is unsure.", "rev-vdW-DF2": 398.0, "r²SCAN+rVV10": 448.0, "RPBE": 548.0}]}, {"quantity": "the lowest temperature at which the precursor by itself goes on depositing its metal, or a carbide, nitride, oxide or phosphide of it, in K", "methods_and_checks": ["Our own mean-field simulations of thermal ALD on one face of the film, every 25 °C from 50 to 650 °C, with rate constants from plane-wave DFT: rev-vdW-DF2's structures and vibrations, and each functional's single points. Doses are 10 Pa of the precursor for 2 s and 100 Pa of each co-reactant for 10 s. optB88-vdW is close kin to rev-vdW-DF2, and RPBE has no dispersion, which can give a molecule a false barrier to landing. The model has only the film's own surface and buries free carbon only where a quantity says so, so it can miss the decomposition that ends a real window. It assumes that by-products never return, so that an uphill cycle can run, that a dose of Si or B limits itself, and that just one layer of a compound film can react in a cycle, and mixes freely. It also assumes that H and a co-reactant's own species don't crowd the precursor's, though in DFT's layers they do. Many windows rest on that, so a note gives rev-vdW-DF2's value with shared crowding where it differs. Each cycle has its own list of steps, whose choice can change a carbon-bearing precursor's growth hundreds of times, and decide whether there is any. A full layer can jam, since a step's products need their whole size in it, which can give a false lack of growth. Growth counts as the film's where it's near its composition, the precursor doesn't go on depositing with its residues, and no one foreign solid stays favoured, with over one atom a nm² of its foreign elements on the face, through all the doses (in unlimited growth, the precursor's) of the last cycle, or of most of the last ones where they swing. One usually is after some dose, so a real film may be impure. Growth doesn't count as self-limited where a longer dose of the precursor, or of a co-reactant with Al or Zn, was found to raise the deposit steeply, to several layers. All four functionals put every checked deposition from a halide, a carbonyl or RuO4 too far uphill, by about half of its enthalpy's mean size, so a lack of growth, or etching, may be false even where they agree. This model missed our pass mark against published processes (70% of each outcome right, and temperatures within 50 K, better than guessing their median and 75% in order). So did an earlier version, whose cases guided its changes. It ran at its own doses, on flat faces, and is fitted to no case, but wasn't built blind to any. Growth counted, self-limited or not, at any temperature that the paper tried, unless one foreign solid stayed favoured. The figures are rev-vdW-DF2's. Its new cases are too few for a pass. Of 6 processes that grew the metal, it grew it in 3, but all of those are just old cases with one more dose. In 6 that grew an oxide or a nitride, it grew no metal, but nothing else either. For 7 precursors, its temperatures of decomposition were a mean 219 K from the published ones (42% of the absolute temperature; +162 K with its sign), or 120 K (23%; +40 K) if their carbon can become graphite, against 85 K for guessing their median. Many of the published ones are only upper bounds, and one is disputed. On the old cases, which are no test of the changes, it grew the metal in 19 of the 24 that did (RPBE in 4, and rev-vdW-DF2 in 2 if every adsorbate crowds every other), and wrongly in 3 of the 11 that didn't. It was off by 78 K (16%; +58 K) in 18 lowest reported temperatures of growth, against 47 K for guessing, and by 267 K (50%; +255 K) in 8 of decomposition, or 126 K (24%; +37 K) with graphite, against 86 K. Temperatures outside 50 to 650 °C count as those ends, and without graphite 9 of the 15 precursors didn't decompose below 650 °C. Most of the processes that grew the metal burn the ligands of Ru, Rh or Ir, and none confirms the model's growth from a chloride, or of a silicide or an aluminide. The model also missed our pass mark on published processes for Co, Cu, Ni, Pt, W and four nitrides, with no silicide or aluminide among them. They were listed beforehand, but the model was then changed after runs on closely related cycles, and a few weren't calculated. In rev-vdW-DF2 it grew the metal in 13 of 15 that did (7 if every adsorbate crowds every other, and 4 in RPBE), though two of those were only a Cu precursor's own decomposition. The count stayed at 13 until more of nitrogen's steps were added, which made it 14, but that came after these results had been seen, so the gain is no test. It grew the metal in just 2 of 12 more that had been set aside as poorer tests. It grew a conducting nitride in 2 of 10 that did, and only from 450 °C. Of 28 that gave an oxide, another nitride or nothing, it wrongly grew the conductor in 11 (4 with that crowding), and nothing in 14. With O₂ or O₃ as the only co-reactant, all 12 processes of Co, Cu, Ni and W really gave oxides, but it gave the metal in 7. It was off by a mean 122 K (23% of the absolute temperature; +89 K with its sign) in 11 lowest reported temperatures of growth, most of all on the nitrides, against 79 K for guessing their median. In 11 temperatures of decomposition, many only bounds and none on Cu or Ni, it was off by 264 K (51%; +264 K), or 135 K (26%; +84 K) with graphite, against 66 K. Those figures count as 650 °C the 2 that didn't grow below that, and the 7 that didn't decompose (1 with graphite)."], "members": [{"member": "Rh(C2H4)2(acac)", "note": "No temperature can be given in rev-vdW-DF2, r²SCAN+rVV10, optB88-vdW and RPBE. The precursor's carbon has no sink in the model's main runs, so any that stays shuts the face, and limits the growth by assumption. A lack of deposition by the precursor alone, or a window's upper end, is therefore no sign that it's stable. In the other limit, if its carbon can also become graphite with no barrier, which may be too easy, the precursor alone first goes on depositing at 150 °C in rev-vdW-DF2. Only bare C atoms and chains become graphite, so any other fragments can jam the face, and delay that by over 100 K."}, {"member": "Rh(C2H4)2Cp", "note": "No temperature can be given in rev-vdW-DF2, r²SCAN+rVV10, optB88-vdW and RPBE. The precursor's carbon has no sink in the model's main runs, so any that stays shuts the face, and limits the growth by assumption. A lack of deposition by the precursor alone, or a window's upper end, is therefore no sign that it's stable. In the other limit, if its carbon can also become graphite with no barrier, which may be too easy, the precursor alone first goes on depositing at 350 °C in rev-vdW-DF2. Only bare C atoms and chains become graphite, so any other fragments can jam the face, and delay that by over 100 K."}, {"member": "Rh(CH2CHCH2)(CO)2", "note": "The precursor's carbon has no sink in the model's main runs, so any that stays shuts the face, and limits the growth by assumption. A lack of deposition by the precursor alone, or a window's upper end, is therefore no sign that it's stable. Only bare C atoms and chains become graphite, so any other fragments can jam the face, and delay that by over 100 K.", "rev-vdW-DF2": 498.0, "r²SCAN+rVV10": 498.0, "optB88-vdW": 473.0, "RPBE": 473.0}, {"member": "Rh(CH2CHCH2)3", "note": "No temperature can be given in RPBE. As the precursor lands, a ligand already lets go of much of its hold on the metal, so its binding includes that, and its first barriers aren't those of the whole molecule. Whether a search finds such a form is partly chance, and can make similar precursors' binding differ by over 2 eV. The precursor's carbon has no sink in the model's main runs, so any that stays shuts the face, and limits the growth by assumption. A lack of deposition by the precursor alone, or a window's upper end, is therefore no sign that it's stable. In the other limit, if its carbon can also become graphite with no barrier, which may be too easy, the precursor alone first goes on depositing at 175 °C in rev-vdW-DF2. Only bare C atoms and chains become graphite, so any other fragments can jam the face, and delay that by over 100 K.", "rev-vdW-DF2": 673.0, "r²SCAN+rVV10": 698.0, "optB88-vdW": 573.0}, {"member": "Rh(CH2CHCHCH2)Cp", "note": "No temperature can be given in RPBE. As the precursor lands, a ligand already lets go of much of its hold on the metal, so its binding includes that, and its first barriers aren't those of the whole molecule. Whether a search finds such a form is partly chance, and can make similar precursors' binding differ by over 2 eV. The precursor's carbon has no sink in the model's main runs, so any that stays shuts the face, and limits the growth by assumption. A lack of deposition by the precursor alone, or a window's upper end, is therefore no sign that it's stable. In the other limit, if its carbon can also become graphite with no barrier, which may be too easy, the precursor alone first goes on depositing at 450 °C in rev-vdW-DF2. Only bare C atoms and chains become graphite, so any other fragments can jam the face, and delay that by over 100 K.", "rev-vdW-DF2": 823.0, "r²SCAN+rVV10": 848.0, "optB88-vdW": 798.0}, {"member": "Rh(EtCp)(CO)2", "note": "The precursor's carbon has no sink in the model's main runs, so any that stays shuts the face, and limits the growth by assumption. A lack of deposition by the precursor alone, or a window's upper end, is therefore no sign that it's stable. In the other limit, if its carbon can also become graphite with no barrier, which may be too easy, the precursor alone first goes on depositing at 325 °C in rev-vdW-DF2. Only bare C atoms and chains become graphite, so any other fragments can jam the face, and delay that by over 100 K.", "rev-vdW-DF2": 773.0, "r²SCAN+rVV10": 823.0, "optB88-vdW": 673.0, "RPBE": 348.0}, {"member": "Rh(EtCp)(chd)", "note": "No temperature can be given in rev-vdW-DF2, r²SCAN+rVV10, optB88-vdW and RPBE. The precursor's carbon has no sink in the model's main runs, so any that stays shuts the face, and limits the growth by assumption. A lack of deposition by the precursor alone, or a window's upper end, is therefore no sign that it's stable. In the other limit, if its carbon can also become graphite with no barrier, which may be too easy, the precursor alone first goes on depositing at 325 °C in rev-vdW-DF2. Only bare C atoms and chains become graphite, so any other fragments can jam the face, and delay that by over 100 K."}, {"member": "Rh(EtCp)(cod)", "note": "No temperature can be given in rev-vdW-DF2, r²SCAN+rVV10, optB88-vdW and RPBE. The precursor's carbon has no sink in the model's main runs, so any that stays shuts the face, and limits the growth by assumption. A lack of deposition by the precursor alone, or a window's upper end, is therefore no sign that it's stable. In the other limit, if its carbon can also become graphite with no barrier, which may be too easy, the precursor alone first goes on depositing at 325 °C in rev-vdW-DF2. Only bare C atoms and chains become graphite, so any other fragments can jam the face, and delay that by over 100 K."}, {"member": "Rh(Me-amd)(CO)2", "note": "The precursor's carbon has no sink in the model's main runs, so any that stays shuts the face, and limits the growth by assumption. A lack of deposition by the precursor alone, or a window's upper end, is therefore no sign that it's stable. In the other limit, if its carbon can also become graphite with no barrier, which may be too easy, the precursor alone first goes on depositing at 275 °C in rev-vdW-DF2. Only bare C atoms and chains become graphite, so any other fragments can jam the face, and delay that by over 100 K.", "rev-vdW-DF2": 548.0, "r²SCAN+rVV10": 573.0, "optB88-vdW": 548.0, "RPBE": 373.0}, {"member": "Rh(MeCp)(chd)", "note": "No temperature can be given in rev-vdW-DF2, r²SCAN+rVV10 and RPBE. The precursor's carbon has no sink in the model's main runs, so any that stays shuts the face, and limits the growth by assumption. A lack of deposition by the precursor alone, or a window's upper end, is therefore no sign that it's stable. In the other limit, if its carbon can also become graphite with no barrier, which may be too easy, the precursor alone first goes on depositing at 375 °C in rev-vdW-DF2. Only bare C atoms and chains become graphite, so any other fragments can jam the face, and delay that by over 100 K.", "optB88-vdW": 848.0}, {"member": "Rh(acac)(CO)2", "note": "No temperature can be given in RPBE. The precursor's carbon has no sink in the model's main runs, so any that stays shuts the face, and limits the growth by assumption. A lack of deposition by the precursor alone, or a window's upper end, is therefore no sign that it's stable. In the other limit, if its carbon can also become graphite with no barrier, which may be too easy, the precursor alone first goes on depositing at 150 °C in rev-vdW-DF2. Only bare C atoms and chains become graphite, so any other fragments can jam the face, and delay that by over 100 K. Near or below the simulated amounts of CHC*, DFT's layers rebuild the face or react, so their saturation is unsure, and a real face may go on reacting.", "rev-vdW-DF2": 523.0, "r²SCAN+rVV10": 548.0, "optB88-vdW": 473.0}, {"member": "Rh(acac)(cod)", "note": "No temperature can be given in rev-vdW-DF2, r²SCAN+rVV10, optB88-vdW and RPBE. The precursor's carbon has no sink in the model's main runs, so any that stays shuts the face, and limits the growth by assumption. A lack of deposition by the precursor alone, or a window's upper end, is therefore no sign that it's stable. In the other limit, if its carbon can also become graphite with no barrier, which may be too easy, the precursor alone first goes on depositing at 375 °C in rev-vdW-DF2. Only bare C atoms and chains become graphite, so any other fragments can jam the face, and delay that by over 100 K."}, {"member": "Rh(acac)3", "note": "No temperature can be given in rev-vdW-DF2, r²SCAN+rVV10, optB88-vdW and RPBE. The precursor's carbon has no sink in the model's main runs, so any that stays shuts the face, and limits the growth by assumption. A lack of deposition by the precursor alone, or a window's upper end, is therefore no sign that it's stable. In the other limit, if its carbon can also become graphite with no barrier, which may be too easy, the precursor alone first goes on depositing at 225 °C in rev-vdW-DF2. Only bare C atoms and chains become graphite, so any other fragments can jam the face, and delay that by over 100 K."}, {"member": "Rh(cod)Cp", "note": "No temperature can be given in rev-vdW-DF2, r²SCAN+rVV10, optB88-vdW and RPBE. The precursor's carbon has no sink in the model's main runs, so any that stays shuts the face, and limits the growth by assumption. A lack of deposition by the precursor alone, or a window's upper end, is therefore no sign that it's stable. In the other limit, if its carbon can also become graphite with no barrier, which may be too easy, the precursor alone first goes on depositing at 375 °C in rev-vdW-DF2. Only bare C atoms and chains become graphite, so any other fragments can jam the face, and delay that by over 100 K."}, {"member": "Rh(hfac)(CO)2", "note": "No temperature can be given in rev-vdW-DF2, r²SCAN+rVV10, optB88-vdW and RPBE. The precursor's carbon has no sink in the model's main runs, so any that stays shuts the face, and limits the growth by assumption. A lack of deposition by the precursor alone, or a window's upper end, is therefore no sign that it's stable. In the other limit, if its carbon can also become graphite with no barrier, which may be too easy, the precursor alone still stops up to 650 °C in rev-vdW-DF2. Other residues, or fragments that don't reach bare C, can still shut the face, so that is no sign of stability either."}, {"member": "RhCl3", "note": "In rev-vdW-DF2, if it is as volatile as RhI3, RhCl3's dose is over 10,000 times its vapour pressure at 50 to 575 °C, so it would probably just condense there. The model doesn't let it, so any growth there may be false.", "rev-vdW-DF2": 523.0, "r²SCAN+rVV10": 573.0, "optB88-vdW": 523.0, "RPBE": 423.0}, {"member": "RhCp(CO)2", "note": "No temperature can be given in rev-vdW-DF2, r²SCAN+rVV10, optB88-vdW and RPBE. The precursor's carbon has no sink in the model's main runs, so any that stays shuts the face, and limits the growth by assumption. A lack of deposition by the precursor alone, or a window's upper end, is therefore no sign that it's stable. In the other limit, if its carbon can also become graphite with no barrier, which may be too easy, the precursor alone first goes on depositing at 400 °C in rev-vdW-DF2. Only bare C atoms and chains become graphite, so any other fragments can jam the face, and delay that by over 100 K."}, {"member": "RhF6", "note": "None up to 923 K in rev-vdW-DF2, r²SCAN+rVV10, optB88-vdW and RPBE. RhF4 or RhF5 leaves as fast as its vapour pressure in the model allows at 100 °C in rev-vdW-DF2; 150 °C in r²SCAN+rVV10; 150 °C in optB88-vdW. That rate is an upper bound, and the pressure can be several powers of ten off, so any etching, onset or end of growth there is unsure. Near or below the simulated amounts of F*, DFT's layers rebuild the face or react, so their saturation is unsure, and a real face may go on reacting."}, {"member": "RhH(CO)4", "note": "Perhaps lower in optB88-vdW and RPBE. The precursor's carbon has no sink in the model's main runs, so any that stays shuts the face, and limits the growth by assumption. A lack of deposition by the precursor alone, or a window's upper end, is therefore no sign that it's stable. In the other limit, if its carbon can also become graphite with no barrier, which may be too easy, the precursor alone first goes on depositing at 75 °C in rev-vdW-DF2. Only bare C atoms and chains become graphite, so any other fragments can jam the face, and delay that by over 100 K.", "rev-vdW-DF2": 348.0, "r²SCAN+rVV10": 373.0, "optB88-vdW": 323.0, "RPBE": 323.0}, {"member": "RhH(PF3)4", "note": "None up to 923 K in RPBE. Perhaps lower in rev-vdW-DF2, r²SCAN+rVV10 and optB88-vdW.", "rev-vdW-DF2": 323.0, "r²SCAN+rVV10": 323.0, "optB88-vdW": 323.0}, {"member": "[RhCl(CO)2]2", "note": "The precursor's carbon has no sink in the model's main runs, so any that stays shuts the face, and limits the growth by assumption. A lack of deposition by the precursor alone, or a window's upper end, is therefore no sign that it's stable. In the other limit, if its carbon can also become graphite with no barrier, which may be too easy, the precursor alone first goes on depositing at 250 °C in rev-vdW-DF2. Only bare C atoms and chains become graphite, so any other fragments can jam the face, and delay that by over 100 K. RhCl3 (which is assumed to be as volatile as RhI3) leaves as fast as its vapour pressure in the model allows at 475 to 650 °C in rev-vdW-DF2; 550 to 650 °C in r²SCAN+rVV10; 525 to 650 °C in optB88-vdW. That rate is an upper bound, and the pressure can be several powers of ten off, so any etching, onset or end of growth there is unsure.", "rev-vdW-DF2": 523.0, "r²SCAN+rVV10": 573.0, "optB88-vdW": 523.0, "RPBE": 423.0}, {"member": "[RhCl(PF3)2]2", "note": "RhCl3 (which is assumed to be as volatile as RhI3) leaves as fast as its vapour pressure in the model allows at 550 to 625 °C in r²SCAN+rVV10; 525 °C in optB88-vdW. That rate is an upper bound, and the pressure can be several powers of ten off, so any etching, onset or end of growth there is unsure.", "rev-vdW-DF2": 648.0, "r²SCAN+rVV10": 698.0, "optB88-vdW": 623.0, "RPBE": 548.0}], "agreement": {"all methods but RPBE": {"on_each_member's_sign": {"agree": 11, "disagree": 0}, "on_each_pair's_order": {"agree": 42, "disagree": 0, "too_close_to_tell": 13}}, "all methods": {"on_each_member's_sign": {"agree": 11, "disagree": 0}, "on_each_pair's_order": {"agree": 35, "disagree": 7, "too_close_to_tell": 13}}, "rev-vdW-DF2 against optB88-vdW": {"on_each_member's_sign": {"agree": 11, "disagree": 0}, "on_each_pair's_order": {"agree": 43, "disagree": 0, "too_close_to_tell": 12}, "mean_difference": 31.8, "mean_absolute_difference_as_percent_of_the_mean_size": 6.0, "mean_absolute_difference_in_changes_between_members_as_percent_of_their_mean_size": 24.7}, "r²SCAN+rVV10 against optB88-vdW": {"on_each_member's_sign": {"agree": 11, "disagree": 0}, "on_each_pair's_order": {"agree": 44, "disagree": 0, "too_close_to_tell": 11}, "mean_difference": 61.4, "mean_absolute_difference_as_percent_of_the_mean_size": 11.5, "mean_absolute_difference_in_changes_between_members_as_percent_of_their_mean_size": 30.3}, "RPBE against optB88-vdW": {"on_each_member's_sign": {"agree": 7, "disagree": 0}, "on_each_pair's_order": {"agree": 9, "disagree": 7, "too_close_to_tell": 5}, "mean_difference": -111.0, "mean_absolute_difference_as_percent_of_the_mean_size": 21.0, "mean_absolute_difference_in_changes_between_members_as_percent_of_their_mean_size": 98.2}}}, {"quantity": "the lowest temperature at which one dose of the precursor by itself leaves a C atom a nm² in broken ligands, in K", "methods_and_checks": ["Our own mean-field simulations of thermal ALD on one face of the film, every 25 °C from 50 to 650 °C, with rate constants from plane-wave DFT: rev-vdW-DF2's structures and vibrations, and each functional's single points. Doses are 10 Pa of the precursor for 2 s and 100 Pa of each co-reactant for 10 s. optB88-vdW is close kin to rev-vdW-DF2, and RPBE has no dispersion, which can give a molecule a false barrier to landing. The model has only the film's own surface and buries free carbon only where a quantity says so, so it can miss the decomposition that ends a real window. It assumes that by-products never return, so that an uphill cycle can run, that a dose of Si or B limits itself, and that just one layer of a compound film can react in a cycle, and mixes freely. It also assumes that H and a co-reactant's own species don't crowd the precursor's, though in DFT's layers they do. Many windows rest on that, so a note gives rev-vdW-DF2's value with shared crowding where it differs. Each cycle has its own list of steps, whose choice can change a carbon-bearing precursor's growth hundreds of times, and decide whether there is any. A full layer can jam, since a step's products need their whole size in it, which can give a false lack of growth. Growth counts as the film's where it's near its composition, the precursor doesn't go on depositing with its residues, and no one foreign solid stays favoured, with over one atom a nm² of its foreign elements on the face, through all the doses (in unlimited growth, the precursor's) of the last cycle, or of most of the last ones where they swing. One usually is after some dose, so a real film may be impure. Growth doesn't count as self-limited where a longer dose of the precursor, or of a co-reactant with Al or Zn, was found to raise the deposit steeply, to several layers. All four functionals put every checked deposition from a halide, a carbonyl or RuO4 too far uphill, by about half of its enthalpy's mean size, so a lack of growth, or etching, may be false even where they agree. This model missed our pass mark against published processes (70% of each outcome right, and temperatures within 50 K, better than guessing their median and 75% in order). So did an earlier version, whose cases guided its changes. It ran at its own doses, on flat faces, and is fitted to no case, but wasn't built blind to any. Growth counted, self-limited or not, at any temperature that the paper tried, unless one foreign solid stayed favoured. The figures are rev-vdW-DF2's. Its new cases are too few for a pass. Of 6 processes that grew the metal, it grew it in 3, but all of those are just old cases with one more dose. In 6 that grew an oxide or a nitride, it grew no metal, but nothing else either. For 7 precursors, its temperatures of decomposition were a mean 219 K from the published ones (42% of the absolute temperature; +162 K with its sign), or 120 K (23%; +40 K) if their carbon can become graphite, against 85 K for guessing their median. Many of the published ones are only upper bounds, and one is disputed. On the old cases, which are no test of the changes, it grew the metal in 19 of the 24 that did (RPBE in 4, and rev-vdW-DF2 in 2 if every adsorbate crowds every other), and wrongly in 3 of the 11 that didn't. It was off by 78 K (16%; +58 K) in 18 lowest reported temperatures of growth, against 47 K for guessing, and by 267 K (50%; +255 K) in 8 of decomposition, or 126 K (24%; +37 K) with graphite, against 86 K. Temperatures outside 50 to 650 °C count as those ends, and without graphite 9 of the 15 precursors didn't decompose below 650 °C. Most of the processes that grew the metal burn the ligands of Ru, Rh or Ir, and none confirms the model's growth from a chloride, or of a silicide or an aluminide. The model also missed our pass mark on published processes for Co, Cu, Ni, Pt, W and four nitrides, with no silicide or aluminide among them. They were listed beforehand, but the model was then changed after runs on closely related cycles, and a few weren't calculated. In rev-vdW-DF2 it grew the metal in 13 of 15 that did (7 if every adsorbate crowds every other, and 4 in RPBE), though two of those were only a Cu precursor's own decomposition. The count stayed at 13 until more of nitrogen's steps were added, which made it 14, but that came after these results had been seen, so the gain is no test. It grew the metal in just 2 of 12 more that had been set aside as poorer tests. It grew a conducting nitride in 2 of 10 that did, and only from 450 °C. Of 28 that gave an oxide, another nitride or nothing, it wrongly grew the conductor in 11 (4 with that crowding), and nothing in 14. With O₂ or O₃ as the only co-reactant, all 12 processes of Co, Cu, Ni and W really gave oxides, but it gave the metal in 7. It was off by a mean 122 K (23% of the absolute temperature; +89 K with its sign) in 11 lowest reported temperatures of growth, most of all on the nitrides, against 79 K for guessing their median. In 11 temperatures of decomposition, many only bounds and none on Cu or Ni, it was off by 264 K (51%; +264 K), or 135 K (26%; +84 K) with graphite, against 66 K. Those figures count as 650 °C the 2 that didn't grow below that, and the 7 that didn't decompose (1 with graphite)."], "members": [{"member": "Rh(C2H4)2(acac)", "note": "None up to 923 K in RPBE. Perhaps lower in rev-vdW-DF2, r²SCAN+rVV10 and optB88-vdW. The precursor's carbon has no sink in the model's main runs, so any that stays shuts the face, and limits the growth by assumption. A lack of deposition by the precursor alone, or a window's upper end, is therefore no sign that it's stable. In the other limit, if its carbon can also become graphite with no barrier, which may be too easy, the precursor alone first goes on depositing at 150 °C in rev-vdW-DF2. Only bare C atoms and chains become graphite, so any other fragments can jam the face, and delay that by over 100 K.", "rev-vdW-DF2": 323.0, "r²SCAN+rVV10": 323.0, "optB88-vdW": 323.0}, {"member": "Rh(C2H4)2Cp", "note": "None up to 923 K in RPBE. Perhaps lower in rev-vdW-DF2, r²SCAN+rVV10 and optB88-vdW. The precursor's carbon has no sink in the model's main runs, so any that stays shuts the face, and limits the growth by assumption. A lack of deposition by the precursor alone, or a window's upper end, is therefore no sign that it's stable. In the other limit, if its carbon can also become graphite with no barrier, which may be too easy, the precursor alone first goes on depositing at 350 °C in rev-vdW-DF2. Only bare C atoms and chains become graphite, so any other fragments can jam the face, and delay that by over 100 K.", "rev-vdW-DF2": 323.0, "r²SCAN+rVV10": 323.0, "optB88-vdW": 323.0}, {"member": "Rh(CH2CHCH2)(CO)2", "note": "Perhaps lower in rev-vdW-DF2, r²SCAN+rVV10, optB88-vdW and RPBE. The precursor's carbon has no sink in the model's main runs, so any that stays shuts the face, and limits the growth by assumption. A lack of deposition by the precursor alone, or a window's upper end, is therefore no sign that it's stable. Only bare C atoms and chains become graphite, so any other fragments can jam the face, and delay that by over 100 K.", "rev-vdW-DF2": 323.0, "r²SCAN+rVV10": 323.0, "optB88-vdW": 323.0, "RPBE": 323.0}, {"member": "Rh(CH2CHCH2)3", "note": "Perhaps lower in rev-vdW-DF2, r²SCAN+rVV10, optB88-vdW and RPBE. As the precursor lands, a ligand already lets go of much of its hold on the metal, so its binding includes that, and its first barriers aren't those of the whole molecule. Whether a search finds such a form is partly chance, and can make similar precursors' binding differ by over 2 eV. The precursor's carbon has no sink in the model's main runs, so any that stays shuts the face, and limits the growth by assumption. A lack of deposition by the precursor alone, or a window's upper end, is therefore no sign that it's stable. In the other limit, if its carbon can also become graphite with no barrier, which may be too easy, the precursor alone first goes on depositing at 175 °C in rev-vdW-DF2. Only bare C atoms and chains become graphite, so any other fragments can jam the face, and delay that by over 100 K.", "rev-vdW-DF2": 323.0, "r²SCAN+rVV10": 323.0, "optB88-vdW": 323.0, "RPBE": 323.0}, {"member": "Rh(CH2CHCHCH2)Cp", "note": "Perhaps lower in rev-vdW-DF2, r²SCAN+rVV10, optB88-vdW and RPBE. As the precursor lands, a ligand already lets go of much of its hold on the metal, so its binding includes that, and its first barriers aren't those of the whole molecule. Whether a search finds such a form is partly chance, and can make similar precursors' binding differ by over 2 eV. The precursor's carbon has no sink in the model's main runs, so any that stays shuts the face, and limits the growth by assumption. A lack of deposition by the precursor alone, or a window's upper end, is therefore no sign that it's stable. In the other limit, if its carbon can also become graphite with no barrier, which may be too easy, the precursor alone first goes on depositing at 450 °C in rev-vdW-DF2. Only bare C atoms and chains become graphite, so any other fragments can jam the face, and delay that by over 100 K.", "rev-vdW-DF2": 323.0, "r²SCAN+rVV10": 323.0, "optB88-vdW": 323.0, "RPBE": 323.0}, {"member": "Rh(EtCp)(CO)2", "note": "Perhaps lower in rev-vdW-DF2, r²SCAN+rVV10, optB88-vdW and RPBE. The precursor's carbon has no sink in the model's main runs, so any that stays shuts the face, and limits the growth by assumption. A lack of deposition by the precursor alone, or a window's upper end, is therefore no sign that it's stable. In the other limit, if its carbon can also become graphite with no barrier, which may be too easy, the precursor alone first goes on depositing at 325 °C in rev-vdW-DF2. Only bare C atoms and chains become graphite, so any other fragments can jam the face, and delay that by over 100 K.", "rev-vdW-DF2": 323.0, "r²SCAN+rVV10": 323.0, "optB88-vdW": 323.0, "RPBE": 323.0}, {"member": "Rh(EtCp)(chd)", "note": "None up to 923 K in RPBE. Perhaps lower in rev-vdW-DF2, r²SCAN+rVV10 and optB88-vdW. The precursor's carbon has no sink in the model's main runs, so any that stays shuts the face, and limits the growth by assumption. A lack of deposition by the precursor alone, or a window's upper end, is therefore no sign that it's stable. In the other limit, if its carbon can also become graphite with no barrier, which may be too easy, the precursor alone first goes on depositing at 325 °C in rev-vdW-DF2. Only bare C atoms and chains become graphite, so any other fragments can jam the face, and delay that by over 100 K.", "rev-vdW-DF2": 323.0, "r²SCAN+rVV10": 323.0, "optB88-vdW": 323.0}, {"member": "Rh(EtCp)(cod)", "note": "None up to 923 K in RPBE. Perhaps lower in rev-vdW-DF2, r²SCAN+rVV10 and optB88-vdW. The precursor's carbon has no sink in the model's main runs, so any that stays shuts the face, and limits the growth by assumption. A lack of deposition by the precursor alone, or a window's upper end, is therefore no sign that it's stable. In the other limit, if its carbon can also become graphite with no barrier, which may be too easy, the precursor alone first goes on depositing at 325 °C in rev-vdW-DF2. Only bare C atoms and chains become graphite, so any other fragments can jam the face, and delay that by over 100 K.", "rev-vdW-DF2": 323.0, "r²SCAN+rVV10": 323.0, "optB88-vdW": 323.0}, {"member": "Rh(Me-amd)(CO)2", "note": "Perhaps lower in rev-vdW-DF2, r²SCAN+rVV10, optB88-vdW and RPBE. The precursor's carbon has no sink in the model's main runs, so any that stays shuts the face, and limits the growth by assumption. A lack of deposition by the precursor alone, or a window's upper end, is therefore no sign that it's stable. In the other limit, if its carbon can also become graphite with no barrier, which may be too easy, the precursor alone first goes on depositing at 275 °C in rev-vdW-DF2. Only bare C atoms and chains become graphite, so any other fragments can jam the face, and delay that by over 100 K.", "rev-vdW-DF2": 323.0, "r²SCAN+rVV10": 323.0, "optB88-vdW": 323.0, "RPBE": 323.0}, {"member": "Rh(MeCp)(chd)", "note": "None up to 923 K in RPBE. Perhaps lower in rev-vdW-DF2, r²SCAN+rVV10 and optB88-vdW. The precursor's carbon has no sink in the model's main runs, so any that stays shuts the face, and limits the growth by assumption. A lack of deposition by the precursor alone, or a window's upper end, is therefore no sign that it's stable. In the other limit, if its carbon can also become graphite with no barrier, which may be too easy, the precursor alone first goes on depositing at 375 °C in rev-vdW-DF2. Only bare C atoms and chains become graphite, so any other fragments can jam the face, and delay that by over 100 K.", "rev-vdW-DF2": 323.0, "r²SCAN+rVV10": 323.0, "optB88-vdW": 323.0}, {"member": "Rh(acac)(CO)2", "note": "Perhaps lower in rev-vdW-DF2, r²SCAN+rVV10, optB88-vdW and RPBE. The precursor's carbon has no sink in the model's main runs, so any that stays shuts the face, and limits the growth by assumption. A lack of deposition by the precursor alone, or a window's upper end, is therefore no sign that it's stable. In the other limit, if its carbon can also become graphite with no barrier, which may be too easy, the precursor alone first goes on depositing at 150 °C in rev-vdW-DF2. Only bare C atoms and chains become graphite, so any other fragments can jam the face, and delay that by over 100 K. Near or below the simulated amounts of CHC*, DFT's layers rebuild the face or react, so their saturation is unsure, and a real face may go on reacting.", "rev-vdW-DF2": 323.0, "r²SCAN+rVV10": 323.0, "optB88-vdW": 323.0, "RPBE": 323.0}, {"member": "Rh(acac)(cod)", "note": "None up to 923 K in RPBE. Perhaps lower in rev-vdW-DF2, r²SCAN+rVV10 and optB88-vdW. The precursor's carbon has no sink in the model's main runs, so any that stays shuts the face, and limits the growth by assumption. A lack of deposition by the precursor alone, or a window's upper end, is therefore no sign that it's stable. In the other limit, if its carbon can also become graphite with no barrier, which may be too easy, the precursor alone first goes on depositing at 375 °C in rev-vdW-DF2. Only bare C atoms and chains become graphite, so any other fragments can jam the face, and delay that by over 100 K.", "rev-vdW-DF2": 323.0, "r²SCAN+rVV10": 323.0, "optB88-vdW": 323.0}, {"member": "Rh(acac)3", "note": "None up to 923 K in RPBE. Perhaps lower in rev-vdW-DF2, r²SCAN+rVV10 and optB88-vdW. The precursor's carbon has no sink in the model's main runs, so any that stays shuts the face, and limits the growth by assumption. A lack of deposition by the precursor alone, or a window's upper end, is therefore no sign that it's stable. In the other limit, if its carbon can also become graphite with no barrier, which may be too easy, the precursor alone first goes on depositing at 225 °C in rev-vdW-DF2. Only bare C atoms and chains become graphite, so any other fragments can jam the face, and delay that by over 100 K.", "rev-vdW-DF2": 323.0, "r²SCAN+rVV10": 323.0, "optB88-vdW": 323.0}, {"member": "Rh(cod)Cp", "note": "None up to 923 K in RPBE. Perhaps lower in rev-vdW-DF2, r²SCAN+rVV10 and optB88-vdW. The precursor's carbon has no sink in the model's main runs, so any that stays shuts the face, and limits the growth by assumption. A lack of deposition by the precursor alone, or a window's upper end, is therefore no sign that it's stable. In the other limit, if its carbon can also become graphite with no barrier, which may be too easy, the precursor alone first goes on depositing at 375 °C in rev-vdW-DF2. Only bare C atoms and chains become graphite, so any other fragments can jam the face, and delay that by over 100 K.", "rev-vdW-DF2": 323.0, "r²SCAN+rVV10": 323.0, "optB88-vdW": 323.0}, {"member": "Rh(hfac)(CO)2", "note": "Perhaps lower in rev-vdW-DF2 and optB88-vdW. The precursor's carbon has no sink in the model's main runs, so any that stays shuts the face, and limits the growth by assumption. A lack of deposition by the precursor alone, or a window's upper end, is therefore no sign that it's stable. In the other limit, if its carbon can also become graphite with no barrier, which may be too easy, the precursor alone still stops up to 650 °C in rev-vdW-DF2. Other residues, or fragments that don't reach bare C, can still shut the face, so that is no sign of stability either.", "rev-vdW-DF2": 323.0, "r²SCAN+rVV10": 348.0, "optB88-vdW": 323.0, "RPBE": 498.0}, {"member": "RhCp(CO)2", "note": "With shared crowding, 373 K. The precursor's carbon has no sink in the model's main runs, so any that stays shuts the face, and limits the growth by assumption. A lack of deposition by the precursor alone, or a window's upper end, is therefore no sign that it's stable. In the other limit, if its carbon can also become graphite with no barrier, which may be too easy, the precursor alone first goes on depositing at 400 °C in rev-vdW-DF2. Only bare C atoms and chains become graphite, so any other fragments can jam the face, and delay that by over 100 K.", "rev-vdW-DF2": 348.0, "r²SCAN+rVV10": 348.0, "optB88-vdW": 373.0, "RPBE": 373.0}, {"member": "RhH(CO)4", "note": "None up to 923 K in rev-vdW-DF2, r²SCAN+rVV10, optB88-vdW and RPBE. The precursor's carbon has no sink in the model's main runs, so any that stays shuts the face, and limits the growth by assumption. A lack of deposition by the precursor alone, or a window's upper end, is therefore no sign that it's stable. In the other limit, if its carbon can also become graphite with no barrier, which may be too easy, the precursor alone first goes on depositing at 75 °C in rev-vdW-DF2. Only bare C atoms and chains become graphite, so any other fragments can jam the face, and delay that by over 100 K."}, {"member": "[RhCl(CO)2]2", "note": "None up to 923 K in rev-vdW-DF2, r²SCAN+rVV10, optB88-vdW and RPBE. The precursor's carbon has no sink in the model's main runs, so any that stays shuts the face, and limits the growth by assumption. A lack of deposition by the precursor alone, or a window's upper end, is therefore no sign that it's stable. In the other limit, if its carbon can also become graphite with no barrier, which may be too easy, the precursor alone first goes on depositing at 250 °C in rev-vdW-DF2. Only bare C atoms and chains become graphite, so any other fragments can jam the face, and delay that by over 100 K. RhCl3 (which is assumed to be as volatile as RhI3) leaves as fast as its vapour pressure in the model allows at 475 to 650 °C in rev-vdW-DF2; 550 to 650 °C in r²SCAN+rVV10; 525 to 650 °C in optB88-vdW. That rate is an upper bound, and the pressure can be several powers of ten off, so any etching, onset or end of growth there is unsure."}], "agreement": {"all methods but RPBE": {"on_each_member's_sign": {"agree": 16, "disagree": 0}, "on_each_pair's_order": {"agree": 0, "disagree": 0, "too_close_to_tell": 120}}, "all methods": {"on_each_member's_sign": {"agree": 16, "disagree": 0}, "on_each_pair's_order": {"agree": 0, "disagree": 1, "too_close_to_tell": 119}}, "r²SCAN+rVV10 against rev-vdW-DF2": {"on_each_member's_sign": {"agree": 16, "disagree": 0}, "on_each_pair's_order": {"agree": 0, "disagree": 0, "too_close_to_tell": 120}, "mean_difference": 1.56, "mean_absolute_difference_as_percent_of_the_mean_size": 0.5, "mean_absolute_difference_in_changes_between_members_as_percent_of_their_mean_size": null}, "optB88-vdW against rev-vdW-DF2": {"on_each_member's_sign": {"agree": 16, "disagree": 0}, "on_each_pair's_order": {"agree": 0, "disagree": 0, "too_close_to_tell": 120}, "mean_difference": 1.56, "mean_absolute_difference_as_percent_of_the_mean_size": 0.5, "mean_absolute_difference_in_changes_between_members_as_percent_of_their_mean_size": null}, "RPBE against rev-vdW-DF2": {"on_each_member's_sign": {"agree": 8, "disagree": 0}, "on_each_pair's_order": {"agree": 0, "disagree": 0, "too_close_to_tell": 28}, "mean_absolute_difference_as_percent_of_the_mean_size": 7.7, "mean_absolute_difference_in_changes_between_members_as_percent_of_their_mean_size": null}}}, {"quantity": "the lowest temperature at which the precursor by itself goes on depositing if its carbon can also become graphite with no barrier, in K", "methods_and_checks": ["Our own mean-field simulations of thermal ALD on one face of the film, every 25 °C from 50 to 650 °C, with rate constants from plane-wave DFT: rev-vdW-DF2's structures and vibrations, and each functional's single points. Doses are 10 Pa of the precursor for 2 s and 100 Pa of each co-reactant for 10 s. optB88-vdW is close kin to rev-vdW-DF2, and RPBE has no dispersion, which can give a molecule a false barrier to landing. The model has only the film's own surface and buries free carbon only where a quantity says so, so it can miss the decomposition that ends a real window. It assumes that by-products never return, so that an uphill cycle can run, that a dose of Si or B limits itself, and that just one layer of a compound film can react in a cycle, and mixes freely. It also assumes that H and a co-reactant's own species don't crowd the precursor's, though in DFT's layers they do. Many windows rest on that, so a note gives rev-vdW-DF2's value with shared crowding where it differs. Each cycle has its own list of steps, whose choice can change a carbon-bearing precursor's growth hundreds of times, and decide whether there is any. A full layer can jam, since a step's products need their whole size in it, which can give a false lack of growth. Growth counts as the film's where it's near its composition, the precursor doesn't go on depositing with its residues, and no one foreign solid stays favoured, with over one atom a nm² of its foreign elements on the face, through all the doses (in unlimited growth, the precursor's) of the last cycle, or of most of the last ones where they swing. One usually is after some dose, so a real film may be impure. Growth doesn't count as self-limited where a longer dose of the precursor, or of a co-reactant with Al or Zn, was found to raise the deposit steeply, to several layers. All four functionals put every checked deposition from a halide, a carbonyl or RuO4 too far uphill, by about half of its enthalpy's mean size, so a lack of growth, or etching, may be false even where they agree. This model missed our pass mark against published processes (70% of each outcome right, and temperatures within 50 K, better than guessing their median and 75% in order). So did an earlier version, whose cases guided its changes. It ran at its own doses, on flat faces, and is fitted to no case, but wasn't built blind to any. Growth counted, self-limited or not, at any temperature that the paper tried, unless one foreign solid stayed favoured. The figures are rev-vdW-DF2's. Its new cases are too few for a pass. Of 6 processes that grew the metal, it grew it in 3, but all of those are just old cases with one more dose. In 6 that grew an oxide or a nitride, it grew no metal, but nothing else either. For 7 precursors, its temperatures of decomposition were a mean 219 K from the published ones (42% of the absolute temperature; +162 K with its sign), or 120 K (23%; +40 K) if their carbon can become graphite, against 85 K for guessing their median. Many of the published ones are only upper bounds, and one is disputed. On the old cases, which are no test of the changes, it grew the metal in 19 of the 24 that did (RPBE in 4, and rev-vdW-DF2 in 2 if every adsorbate crowds every other), and wrongly in 3 of the 11 that didn't. It was off by 78 K (16%; +58 K) in 18 lowest reported temperatures of growth, against 47 K for guessing, and by 267 K (50%; +255 K) in 8 of decomposition, or 126 K (24%; +37 K) with graphite, against 86 K. Temperatures outside 50 to 650 °C count as those ends, and without graphite 9 of the 15 precursors didn't decompose below 650 °C. Most of the processes that grew the metal burn the ligands of Ru, Rh or Ir, and none confirms the model's growth from a chloride, or of a silicide or an aluminide. The model also missed our pass mark on published processes for Co, Cu, Ni, Pt, W and four nitrides, with no silicide or aluminide among them. They were listed beforehand, but the model was then changed after runs on closely related cycles, and a few weren't calculated. In rev-vdW-DF2 it grew the metal in 13 of 15 that did (7 if every adsorbate crowds every other, and 4 in RPBE), though two of those were only a Cu precursor's own decomposition. The count stayed at 13 until more of nitrogen's steps were added, which made it 14, but that came after these results had been seen, so the gain is no test. It grew the metal in just 2 of 12 more that had been set aside as poorer tests. It grew a conducting nitride in 2 of 10 that did, and only from 450 °C. Of 28 that gave an oxide, another nitride or nothing, it wrongly grew the conductor in 11 (4 with that crowding), and nothing in 14. With O₂ or O₃ as the only co-reactant, all 12 processes of Co, Cu, Ni and W really gave oxides, but it gave the metal in 7. It was off by a mean 122 K (23% of the absolute temperature; +89 K with its sign) in 11 lowest reported temperatures of growth, most of all on the nitrides, against 79 K for guessing their median. In 11 temperatures of decomposition, many only bounds and none on Cu or Ni, it was off by 264 K (51%; +264 K), or 135 K (26%; +84 K) with graphite, against 66 K. Those figures count as 650 °C the 2 that didn't grow below that, and the 7 that didn't decompose (1 with graphite)."], "members": [{"member": "Rh(C2H4)2(acac)", "note": "No temperature can be given in RPBE. The precursor's carbon has no sink in the model's main runs, so any that stays shuts the face, and limits the growth by assumption. A lack of deposition by the precursor alone, or a window's upper end, is therefore no sign that it's stable. In the other limit, if its carbon can also become graphite with no barrier, which may be too easy, the precursor alone first goes on depositing at 150 °C in rev-vdW-DF2. Only bare C atoms and chains become graphite, so any other fragments can jam the face, and delay that by over 100 K.", "rev-vdW-DF2": 423.0, "r²SCAN+rVV10": 448.0, "optB88-vdW": 423.0}, {"member": "Rh(C2H4)2Cp", "note": "No temperature can be given in RPBE. The precursor's carbon has no sink in the model's main runs, so any that stays shuts the face, and limits the growth by assumption. A lack of deposition by the precursor alone, or a window's upper end, is therefore no sign that it's stable. In the other limit, if its carbon can also become graphite with no barrier, which may be too easy, the precursor alone first goes on depositing at 350 °C in rev-vdW-DF2. Only bare C atoms and chains become graphite, so any other fragments can jam the face, and delay that by over 100 K.", "rev-vdW-DF2": 623.0, "r²SCAN+rVV10": 648.0, "optB88-vdW": 648.0}, {"member": "Rh(CH2CHCH2)(CO)2", "note": "The precursor's carbon has no sink in the model's main runs, so any that stays shuts the face, and limits the growth by assumption. A lack of deposition by the precursor alone, or a window's upper end, is therefore no sign that it's stable. Only bare C atoms and chains become graphite, so any other fragments can jam the face, and delay that by over 100 K.", "rev-vdW-DF2": 473.0, "r²SCAN+rVV10": 498.0, "optB88-vdW": 448.0, "RPBE": 448.0}, {"member": "Rh(CH2CHCH2)3", "note": "As the precursor lands, a ligand already lets go of much of its hold on the metal, so its binding includes that, and its first barriers aren't those of the whole molecule. Whether a search finds such a form is partly chance, and can make similar precursors' binding differ by over 2 eV. The precursor's carbon has no sink in the model's main runs, so any that stays shuts the face, and limits the growth by assumption. A lack of deposition by the precursor alone, or a window's upper end, is therefore no sign that it's stable. In the other limit, if its carbon can also become graphite with no barrier, which may be too easy, the precursor alone first goes on depositing at 175 °C in rev-vdW-DF2. Only bare C atoms and chains become graphite, so any other fragments can jam the face, and delay that by over 100 K.", "rev-vdW-DF2": 448.0, "r²SCAN+rVV10": 473.0, "optB88-vdW": 448.0, "RPBE": 423.0}, {"member": "Rh(CH2CHCHCH2)Cp", "note": "As the precursor lands, a ligand already lets go of much of its hold on the metal, so its binding includes that, and its first barriers aren't those of the whole molecule. Whether a search finds such a form is partly chance, and can make similar precursors' binding differ by over 2 eV. The precursor's carbon has no sink in the model's main runs, so any that stays shuts the face, and limits the growth by assumption. A lack of deposition by the precursor alone, or a window's upper end, is therefore no sign that it's stable. In the other limit, if its carbon can also become graphite with no barrier, which may be too easy, the precursor alone first goes on depositing at 450 °C in rev-vdW-DF2. Only bare C atoms and chains become graphite, so any other fragments can jam the face, and delay that by over 100 K.", "rev-vdW-DF2": 723.0, "r²SCAN+rVV10": 773.0, "optB88-vdW": 723.0, "RPBE": 648.0}, {"member": "Rh(EtCp)(CO)2", "note": "With shared crowding, 498 K. The precursor's carbon has no sink in the model's main runs, so any that stays shuts the face, and limits the growth by assumption. A lack of deposition by the precursor alone, or a window's upper end, is therefore no sign that it's stable. In the other limit, if its carbon can also become graphite with no barrier, which may be too easy, the precursor alone first goes on depositing at 325 °C in rev-vdW-DF2. Only bare C atoms and chains become graphite, so any other fragments can jam the face, and delay that by over 100 K.", "rev-vdW-DF2": 598.0, "r²SCAN+rVV10": 648.0, "optB88-vdW": 498.0, "RPBE": 348.0}, {"member": "Rh(EtCp)(chd)", "note": "No temperature can be given in RPBE. The precursor's carbon has no sink in the model's main runs, so any that stays shuts the face, and limits the growth by assumption. A lack of deposition by the precursor alone, or a window's upper end, is therefore no sign that it's stable. In the other limit, if its carbon can also become graphite with no barrier, which may be too easy, the precursor alone first goes on depositing at 325 °C in rev-vdW-DF2. Only bare C atoms and chains become graphite, so any other fragments can jam the face, and delay that by over 100 K.", "rev-vdW-DF2": 598.0, "r²SCAN+rVV10": 623.0, "optB88-vdW": 598.0}, {"member": "Rh(EtCp)(cod)", "note": "No temperature can be given in RPBE. The precursor's carbon has no sink in the model's main runs, so any that stays shuts the face, and limits the growth by assumption. A lack of deposition by the precursor alone, or a window's upper end, is therefore no sign that it's stable. In the other limit, if its carbon can also become graphite with no barrier, which may be too easy, the precursor alone first goes on depositing at 325 °C in rev-vdW-DF2. Only bare C atoms and chains become graphite, so any other fragments can jam the face, and delay that by over 100 K.", "rev-vdW-DF2": 598.0, "r²SCAN+rVV10": 623.0, "optB88-vdW": 623.0}, {"member": "Rh(Me-amd)(CO)2", "note": "The precursor's carbon has no sink in the model's main runs, so any that stays shuts the face, and limits the growth by assumption. A lack of deposition by the precursor alone, or a window's upper end, is therefore no sign that it's stable. In the other limit, if its carbon can also become graphite with no barrier, which may be too easy, the precursor alone first goes on depositing at 275 °C in rev-vdW-DF2. Only bare C atoms and chains become graphite, so any other fragments can jam the face, and delay that by over 100 K.", "rev-vdW-DF2": 548.0, "r²SCAN+rVV10": 573.0, "optB88-vdW": 548.0, "RPBE": 373.0}, {"member": "Rh(MeCp)(chd)", "note": "No temperature can be given in RPBE. The precursor's carbon has no sink in the model's main runs, so any that stays shuts the face, and limits the growth by assumption. A lack of deposition by the precursor alone, or a window's upper end, is therefore no sign that it's stable. In the other limit, if its carbon can also become graphite with no barrier, which may be too easy, the precursor alone first goes on depositing at 375 °C in rev-vdW-DF2. Only bare C atoms and chains become graphite, so any other fragments can jam the face, and delay that by over 100 K.", "rev-vdW-DF2": 648.0, "r²SCAN+rVV10": 673.0, "optB88-vdW": 648.0}, {"member": "Rh(acac)(CO)2", "note": "The precursor's carbon has no sink in the model's main runs, so any that stays shuts the face, and limits the growth by assumption. A lack of deposition by the precursor alone, or a window's upper end, is therefore no sign that it's stable. In the other limit, if its carbon can also become graphite with no barrier, which may be too easy, the precursor alone first goes on depositing at 150 °C in rev-vdW-DF2. Only bare C atoms and chains become graphite, so any other fragments can jam the face, and delay that by over 100 K. Near or below the simulated amounts of CHC*, DFT's layers rebuild the face or react, so their saturation is unsure, and a real face may go on reacting.", "rev-vdW-DF2": 423.0, "r²SCAN+rVV10": 448.0, "optB88-vdW": 423.0, "RPBE": 423.0}, {"member": "Rh(acac)(cod)", "note": "No temperature can be given in RPBE. The precursor's carbon has no sink in the model's main runs, so any that stays shuts the face, and limits the growth by assumption. A lack of deposition by the precursor alone, or a window's upper end, is therefore no sign that it's stable. In the other limit, if its carbon can also become graphite with no barrier, which may be too easy, the precursor alone first goes on depositing at 375 °C in rev-vdW-DF2. Only bare C atoms and chains become graphite, so any other fragments can jam the face, and delay that by over 100 K.", "rev-vdW-DF2": 648.0, "r²SCAN+rVV10": 673.0, "optB88-vdW": 723.0}, {"member": "Rh(acac)3", "note": "No temperature can be given in RPBE. The precursor's carbon has no sink in the model's main runs, so any that stays shuts the face, and limits the growth by assumption. A lack of deposition by the precursor alone, or a window's upper end, is therefore no sign that it's stable. In the other limit, if its carbon can also become graphite with no barrier, which may be too easy, the precursor alone first goes on depositing at 225 °C in rev-vdW-DF2. Only bare C atoms and chains become graphite, so any other fragments can jam the face, and delay that by over 100 K.", "rev-vdW-DF2": 498.0, "r²SCAN+rVV10": 498.0, "optB88-vdW": 473.0}, {"member": "Rh(cod)Cp", "note": "No temperature can be given in RPBE. The precursor's carbon has no sink in the model's main runs, so any that stays shuts the face, and limits the growth by assumption. A lack of deposition by the precursor alone, or a window's upper end, is therefore no sign that it's stable. In the other limit, if its carbon can also become graphite with no barrier, which may be too easy, the precursor alone first goes on depositing at 375 °C in rev-vdW-DF2. Only bare C atoms and chains become graphite, so any other fragments can jam the face, and delay that by over 100 K.", "rev-vdW-DF2": 648.0, "r²SCAN+rVV10": 673.0, "optB88-vdW": 673.0}, {"member": "Rh(hfac)(CO)2", "note": "No temperature can be given in rev-vdW-DF2, r²SCAN+rVV10, optB88-vdW and RPBE. The precursor's carbon has no sink in the model's main runs, so any that stays shuts the face, and limits the growth by assumption. A lack of deposition by the precursor alone, or a window's upper end, is therefore no sign that it's stable. In the other limit, if its carbon can also become graphite with no barrier, which may be too easy, the precursor alone still stops up to 650 °C in rev-vdW-DF2. Other residues, or fragments that don't reach bare C, can still shut the face, so that is no sign of stability either."}, {"member": "RhCp(CO)2", "note": "The precursor's carbon has no sink in the model's main runs, so any that stays shuts the face, and limits the growth by assumption. A lack of deposition by the precursor alone, or a window's upper end, is therefore no sign that it's stable. In the other limit, if its carbon can also become graphite with no barrier, which may be too easy, the precursor alone first goes on depositing at 400 °C in rev-vdW-DF2. Only bare C atoms and chains become graphite, so any other fragments can jam the face, and delay that by over 100 K.", "rev-vdW-DF2": 673.0, "r²SCAN+rVV10": 673.0, "optB88-vdW": 673.0, "RPBE": 598.0}, {"member": "RhH(CO)4", "note": "Perhaps lower in optB88-vdW and RPBE. The precursor's carbon has no sink in the model's main runs, so any that stays shuts the face, and limits the growth by assumption. A lack of deposition by the precursor alone, or a window's upper end, is therefore no sign that it's stable. In the other limit, if its carbon can also become graphite with no barrier, which may be too easy, the precursor alone first goes on depositing at 75 °C in rev-vdW-DF2. Only bare C atoms and chains become graphite, so any other fragments can jam the face, and delay that by over 100 K.", "rev-vdW-DF2": 348.0, "r²SCAN+rVV10": 373.0, "optB88-vdW": 323.0, "RPBE": 323.0}, {"member": "[RhCl(CO)2]2", "note": "The precursor's carbon has no sink in the model's main runs, so any that stays shuts the face, and limits the growth by assumption. A lack of deposition by the precursor alone, or a window's upper end, is therefore no sign that it's stable. In the other limit, if its carbon can also become graphite with no barrier, which may be too easy, the precursor alone first goes on depositing at 250 °C in rev-vdW-DF2. Only bare C atoms and chains become graphite, so any other fragments can jam the face, and delay that by over 100 K. RhCl3 (which is assumed to be as volatile as RhI3) leaves as fast as its vapour pressure in the model allows at 475 to 650 °C in rev-vdW-DF2; 550 to 650 °C in r²SCAN+rVV10; 525 to 650 °C in optB88-vdW. That rate is an upper bound, and the pressure can be several powers of ten off, so any etching, onset or end of growth there is unsure.", "rev-vdW-DF2": 523.0, "r²SCAN+rVV10": 573.0, "optB88-vdW": 523.0, "RPBE": 423.0}], "agreement": {"all methods but RPBE": {"on_each_member's_sign": {"agree": 17, "disagree": 0}, "on_each_pair's_order": {"agree": 101, "disagree": 1, "too_close_to_tell": 34}}, "all methods": {"on_each_member's_sign": {"agree": 17, "disagree": 0}, "on_each_pair's_order": {"agree": 91, "disagree": 8, "too_close_to_tell": 37}}, "r²SCAN+rVV10 against rev-vdW-DF2": {"on_each_member's_sign": {"agree": 17, "disagree": 0}, "on_each_pair's_order": {"agree": 108, "disagree": 0, "too_close_to_tell": 28}, "mean_difference": 26.5, "mean_absolute_difference_as_percent_of_the_mean_size": 4.8, "mean_absolute_difference_in_changes_between_members_as_percent_of_their_mean_size": 10.7}, "optB88-vdW against rev-vdW-DF2": {"on_each_member's_sign": {"agree": 17, "disagree": 0}, "on_each_pair's_order": {"agree": 105, "disagree": 1, "too_close_to_tell": 30}, "mean_difference": -1.47, "mean_absolute_difference_as_percent_of_the_mean_size": 3.4, "mean_absolute_difference_in_changes_between_members_as_percent_of_their_mean_size": 27.5}, "RPBE against rev-vdW-DF2": {"on_each_member's_sign": {"agree": 9, "disagree": 0}, "on_each_pair's_order": {"agree": 20, "disagree": 7, "too_close_to_tell": 9}, "mean_difference": -83.3, "mean_absolute_difference_as_percent_of_the_mean_size": 15.8, "mean_absolute_difference_in_changes_between_members_as_percent_of_their_mean_size": 62.9}}}, {"quantity": "the width of the film's window of self-limited growth up to 400 °C, in K (25 for each temperature in it)", "methods_and_checks": ["Our own mean-field simulations of thermal ALD on one face of the film, every 25 °C from 50 to 650 °C, with rate constants from plane-wave DFT: rev-vdW-DF2's structures and vibrations, and each functional's single points. Doses are 10 Pa of the precursor for 2 s and 100 Pa of each co-reactant for 10 s. optB88-vdW is close kin to rev-vdW-DF2, and RPBE has no dispersion, which can give a molecule a false barrier to landing. The model has only the film's own surface and buries free carbon only where a quantity says so, so it can miss the decomposition that ends a real window. It assumes that by-products never return, so that an uphill cycle can run, that a dose of Si or B limits itself, and that just one layer of a compound film can react in a cycle, and mixes freely. It also assumes that H and a co-reactant's own species don't crowd the precursor's, though in DFT's layers they do. Many windows rest on that, so a note gives rev-vdW-DF2's value with shared crowding where it differs. Each cycle has its own list of steps, whose choice can change a carbon-bearing precursor's growth hundreds of times, and decide whether there is any. A full layer can jam, since a step's products need their whole size in it, which can give a false lack of growth. Growth counts as the film's where it's near its composition, the precursor doesn't go on depositing with its residues, and no one foreign solid stays favoured, with over one atom a nm² of its foreign elements on the face, through all the doses (in unlimited growth, the precursor's) of the last cycle, or of most of the last ones where they swing. One usually is after some dose, so a real film may be impure. Growth doesn't count as self-limited where a longer dose of the precursor, or of a co-reactant with Al or Zn, was found to raise the deposit steeply, to several layers. All four functionals put every checked deposition from a halide, a carbonyl or RuO4 too far uphill, by about half of its enthalpy's mean size, so a lack of growth, or etching, may be false even where they agree. This model missed our pass mark against published processes (70% of each outcome right, and temperatures within 50 K, better than guessing their median and 75% in order). So did an earlier version, whose cases guided its changes. It ran at its own doses, on flat faces, and is fitted to no case, but wasn't built blind to any. Growth counted, self-limited or not, at any temperature that the paper tried, unless one foreign solid stayed favoured. The figures are rev-vdW-DF2's. Its new cases are too few for a pass. Of 6 processes that grew the metal, it grew it in 3, but all of those are just old cases with one more dose. In 6 that grew an oxide or a nitride, it grew no metal, but nothing else either. For 7 precursors, its temperatures of decomposition were a mean 219 K from the published ones (42% of the absolute temperature; +162 K with its sign), or 120 K (23%; +40 K) if their carbon can become graphite, against 85 K for guessing their median. Many of the published ones are only upper bounds, and one is disputed. On the old cases, which are no test of the changes, it grew the metal in 19 of the 24 that did (RPBE in 4, and rev-vdW-DF2 in 2 if every adsorbate crowds every other), and wrongly in 3 of the 11 that didn't. It was off by 78 K (16%; +58 K) in 18 lowest reported temperatures of growth, against 47 K for guessing, and by 267 K (50%; +255 K) in 8 of decomposition, or 126 K (24%; +37 K) with graphite, against 86 K. Temperatures outside 50 to 650 °C count as those ends, and without graphite 9 of the 15 precursors didn't decompose below 650 °C. Most of the processes that grew the metal burn the ligands of Ru, Rh or Ir, and none confirms the model's growth from a chloride, or of a silicide or an aluminide. The model also missed our pass mark on published processes for Co, Cu, Ni, Pt, W and four nitrides, with no silicide or aluminide among them. They were listed beforehand, but the model was then changed after runs on closely related cycles, and a few weren't calculated. In rev-vdW-DF2 it grew the metal in 13 of 15 that did (7 if every adsorbate crowds every other, and 4 in RPBE), though two of those were only a Cu precursor's own decomposition. The count stayed at 13 until more of nitrogen's steps were added, which made it 14, but that came after these results had been seen, so the gain is no test. It grew the metal in just 2 of 12 more that had been set aside as poorer tests. It grew a conducting nitride in 2 of 10 that did, and only from 450 °C. Of 28 that gave an oxide, another nitride or nothing, it wrongly grew the conductor in 11 (4 with that crowding), and nothing in 14. With O₂ or O₃ as the only co-reactant, all 12 processes of Co, Cu, Ni and W really gave oxides, but it gave the metal in 7. It was off by a mean 122 K (23% of the absolute temperature; +89 K with its sign) in 11 lowest reported temperatures of growth, most of all on the nitrides, against 79 K for guessing their median. In 11 temperatures of decomposition, many only bounds and none on Cu or Ni, it was off by 264 K (51%; +264 K), or 135 K (26%; +84 K) with graphite, against 66 K. Those figures count as 650 °C the 2 that didn't grow below that, and the 7 that didn't decompose (1 with graphite)."], "members": [{"member": "Rh(C2H4)2(acac)", "note": "With shared crowding, 25 K. The precursor's carbon has no sink in the model's main runs, so any that stays shuts the face, and limits the growth by assumption. A lack of deposition by the precursor alone, or a window's upper end, is therefore no sign that it's stable. In the other limit, if its carbon can also become graphite with no barrier, which may be too easy, the precursor alone first goes on depositing at 150 °C in rev-vdW-DF2. Only bare C atoms and chains become graphite, so any other fragments can jam the face, and delay that by over 100 K.", "rev-vdW-DF2": 0.0, "r²SCAN+rVV10": 0.0, "RPBE": 0.0}, {"member": "Rh(C2H4)2Cp", "note": "The precursor's carbon has no sink in the model's main runs, so any that stays shuts the face, and limits the growth by assumption. A lack of deposition by the precursor alone, or a window's upper end, is therefore no sign that it's stable. In the other limit, if its carbon can also become graphite with no barrier, which may be too easy, the precursor alone first goes on depositing at 350 °C in rev-vdW-DF2. Only bare C atoms and chains become graphite, so any other fragments can jam the face, and delay that by over 100 K.", "rev-vdW-DF2": 0.0, "r²SCAN+rVV10": 0.0, "optB88-vdW": 0.0, "RPBE": 0.0}, {"member": "Rh(CH2CHCH2)(CO)2", "note": "The precursor's carbon has no sink in the model's main runs, so any that stays shuts the face, and limits the growth by assumption. A lack of deposition by the precursor alone, or a window's upper end, is therefore no sign that it's stable. Only bare C atoms and chains become graphite, so any other fragments can jam the face, and delay that by over 100 K.", "rev-vdW-DF2": 0.0, "r²SCAN+rVV10": 0.0, "optB88-vdW": 0.0, "RPBE": 0.0}, {"member": "Rh(CH2CHCH2)3", "note": "With shared crowding, 25 K. As the precursor lands, a ligand already lets go of much of its hold on the metal, so its binding includes that, and its first barriers aren't those of the whole molecule. Whether a search finds such a form is partly chance, and can make similar precursors' binding differ by over 2 eV. The precursor's carbon has no sink in the model's main runs, so any that stays shuts the face, and limits the growth by assumption. A lack of deposition by the precursor alone, or a window's upper end, is therefore no sign that it's stable. In the other limit, if its carbon can also become graphite with no barrier, which may be too easy, the precursor alone first goes on depositing at 175 °C in rev-vdW-DF2. Only bare C atoms and chains become graphite, so any other fragments can jam the face, and delay that by over 100 K. At 50 °C in optB88-vdW the cycles don't settle, but swing, and their mean is given. Such swings need the model's uniform layer, and may not be real.", "rev-vdW-DF2": 0.0, "r²SCAN+rVV10": 0.0, "optB88-vdW": 0.0, "RPBE": 0.0}, {"member": "Rh(CH2CHCHCH2)Cp", "note": "As the precursor lands, a ligand already lets go of much of its hold on the metal, so its binding includes that, and its first barriers aren't those of the whole molecule. Whether a search finds such a form is partly chance, and can make similar precursors' binding differ by over 2 eV. The precursor's carbon has no sink in the model's main runs, so any that stays shuts the face, and limits the growth by assumption. A lack of deposition by the precursor alone, or a window's upper end, is therefore no sign that it's stable. In the other limit, if its carbon can also become graphite with no barrier, which may be too easy, the precursor alone first goes on depositing at 450 °C in rev-vdW-DF2. Only bare C atoms and chains become graphite, so any other fragments can jam the face, and delay that by over 100 K.", "rev-vdW-DF2": 0.0, "r²SCAN+rVV10": 0.0, "optB88-vdW": 0.0, "RPBE": 0.0}, {"member": "Rh(EtCp)(CO)2", "note": "The precursor's carbon has no sink in the model's main runs, so any that stays shuts the face, and limits the growth by assumption. A lack of deposition by the precursor alone, or a window's upper end, is therefore no sign that it's stable. In the other limit, if its carbon can also become graphite with no barrier, which may be too easy, the precursor alone first goes on depositing at 325 °C in rev-vdW-DF2. Only bare C atoms and chains become graphite, so any other fragments can jam the face, and delay that by over 100 K. Growth counts as self-limited at 125 °C in RPBE, though it's unlimited at a lower temperature. Only thresholds tell the two apart, so it may still rise in step with the dose.", "rev-vdW-DF2": 0.0, "r²SCAN+rVV10": 0.0, "optB88-vdW": 0.0, "RPBE": 0.0}, {"member": "Rh(EtCp)(chd)", "note": "The precursor's carbon has no sink in the model's main runs, so any that stays shuts the face, and limits the growth by assumption. A lack of deposition by the precursor alone, or a window's upper end, is therefore no sign that it's stable. In the other limit, if its carbon can also become graphite with no barrier, which may be too easy, the precursor alone first goes on depositing at 325 °C in rev-vdW-DF2. Only bare C atoms and chains become graphite, so any other fragments can jam the face, and delay that by over 100 K.", "rev-vdW-DF2": 0.0, "r²SCAN+rVV10": 0.0, "optB88-vdW": 0.0, "RPBE": 0.0}, {"member": "Rh(EtCp)(cod)", "note": "The precursor's carbon has no sink in the model's main runs, so any that stays shuts the face, and limits the growth by assumption. A lack of deposition by the precursor alone, or a window's upper end, is therefore no sign that it's stable. In the other limit, if its carbon can also become graphite with no barrier, which may be too easy, the precursor alone first goes on depositing at 325 °C in rev-vdW-DF2. Only bare C atoms and chains become graphite, so any other fragments can jam the face, and delay that by over 100 K.", "rev-vdW-DF2": 0.0, "r²SCAN+rVV10": 0.0, "optB88-vdW": 0.0, "RPBE": 0.0}, {"member": "Rh(Me-amd)(CO)2", "note": "The precursor's carbon has no sink in the model's main runs, so any that stays shuts the face, and limits the growth by assumption. A lack of deposition by the precursor alone, or a window's upper end, is therefore no sign that it's stable. In the other limit, if its carbon can also become graphite with no barrier, which may be too easy, the precursor alone first goes on depositing at 275 °C in rev-vdW-DF2. Only bare C atoms and chains become graphite, so any other fragments can jam the face, and delay that by over 100 K. Growth counts as self-limited at 150 to 550 °C in RPBE, though it's unlimited at a lower temperature. Only thresholds tell the two apart, so it may still rise in step with the dose.", "rev-vdW-DF2": 0.0, "r²SCAN+rVV10": 0.0, "optB88-vdW": 0.0, "RPBE": 50.0}, {"member": "Rh(MeCp)(chd)", "note": "The precursor's carbon has no sink in the model's main runs, so any that stays shuts the face, and limits the growth by assumption. A lack of deposition by the precursor alone, or a window's upper end, is therefore no sign that it's stable. In the other limit, if its carbon can also become graphite with no barrier, which may be too easy, the precursor alone first goes on depositing at 375 °C in rev-vdW-DF2. Only bare C atoms and chains become graphite, so any other fragments can jam the face, and delay that by over 100 K.", "rev-vdW-DF2": 0.0, "r²SCAN+rVV10": 0.0, "optB88-vdW": 0.0, "RPBE": 0.0}, {"member": "Rh(acac)(CO)2", "note": "The precursor's carbon has no sink in the model's main runs, so any that stays shuts the face, and limits the growth by assumption. A lack of deposition by the precursor alone, or a window's upper end, is therefore no sign that it's stable. In the other limit, if its carbon can also become graphite with no barrier, which may be too easy, the precursor alone first goes on depositing at 150 °C in rev-vdW-DF2. Only bare C atoms and chains become graphite, so any other fragments can jam the face, and delay that by over 100 K. Near or below the simulated amounts of CHC*, DFT's layers rebuild the face or react, so their saturation is unsure, and a real face may go on reacting.", "rev-vdW-DF2": 0.0, "r²SCAN+rVV10": 0.0, "optB88-vdW": 0.0, "RPBE": 0.0}, {"member": "Rh(acac)(cod)", "note": "The precursor's carbon has no sink in the model's main runs, so any that stays shuts the face, and limits the growth by assumption. A lack of deposition by the precursor alone, or a window's upper end, is therefore no sign that it's stable. In the other limit, if its carbon can also become graphite with no barrier, which may be too easy, the precursor alone first goes on depositing at 375 °C in rev-vdW-DF2. Only bare C atoms and chains become graphite, so any other fragments can jam the face, and delay that by over 100 K.", "rev-vdW-DF2": 0.0, "r²SCAN+rVV10": 0.0, "optB88-vdW": 0.0, "RPBE": 0.0}, {"member": "Rh(acac)3", "note": "The precursor's own deposition leaves 0 K of rev-vdW-DF2's window if its carbon can also become graphite with no barrier. At 400 °C rev-vdW-DF2 favours solid C after Rh(acac)3, by 0.89 eV an atom. The model keeps such atoms on top, for another dose to remove, so a real film may be less pure, or that solid. The precursor's carbon has no sink in the model's main runs, so any that stays shuts the face, and limits the growth by assumption. A lack of deposition by the precursor alone, or a window's upper end, is therefore no sign that it's stable. In the other limit, if its carbon can also become graphite with no barrier, which may be too easy, the precursor alone first goes on depositing at 225 °C in rev-vdW-DF2. Only bare C atoms and chains become graphite, so any other fragments can jam the face, and delay that by over 100 K.", "r²SCAN+rVV10": 0.0, "RPBE": 0.0}, {"member": "Rh(cod)Cp", "note": "The precursor's carbon has no sink in the model's main runs, so any that stays shuts the face, and limits the growth by assumption. A lack of deposition by the precursor alone, or a window's upper end, is therefore no sign that it's stable. In the other limit, if its carbon can also become graphite with no barrier, which may be too easy, the precursor alone first goes on depositing at 375 °C in rev-vdW-DF2. Only bare C atoms and chains become graphite, so any other fragments can jam the face, and delay that by over 100 K.", "rev-vdW-DF2": 0.0, "r²SCAN+rVV10": 0.0, "optB88-vdW": 0.0, "RPBE": 0.0}, {"member": "Rh(hfac)(CO)2", "note": "With shared crowding, 75 K. At 400 °C rev-vdW-DF2 favours solid RhF3 after Rh(hfac)(CO)2, by 0.03 eV an atom; and C after HCOOH, by 0.07 eV an atom. The model keeps such atoms on top, for another dose to remove, so a real film may be less pure, or that solid. The precursor's carbon has no sink in the model's main runs, so any that stays shuts the face, and limits the growth by assumption. A lack of deposition by the precursor alone, or a window's upper end, is therefore no sign that it's stable. In the other limit, if its carbon can also become graphite with no barrier, which may be too easy, the precursor alone still stops up to 650 °C in rev-vdW-DF2. Other residues, or fragments that don't reach bare C, can still shut the face, so that is no sign of stability either. At 475 °C in RPBE the cycles don't settle, but swing, and their mean is given. Such swings need the model's uniform layer, and may not be real.", "r²SCAN+rVV10": 0.0, "optB88-vdW": 50.0, "RPBE": 0.0}, {"member": "RhCl3", "note": "With shared crowding, 0 K. In rev-vdW-DF2, if it is as volatile as RhI3, RhCl3's dose is over 10,000 times its vapour pressure at 50 to 575 °C, so it would probably just condense there. The model doesn't let it, so any growth there may be false.", "rev-vdW-DF2": 100.0, "r²SCAN+rVV10": 150.0, "optB88-vdW": 100.0, "RPBE": 0.0}, {"member": "RhCp(CO)2", "note": "The precursor's carbon has no sink in the model's main runs, so any that stays shuts the face, and limits the growth by assumption. A lack of deposition by the precursor alone, or a window's upper end, is therefore no sign that it's stable. In the other limit, if its carbon can also become graphite with no barrier, which may be too easy, the precursor alone first goes on depositing at 400 °C in rev-vdW-DF2. Only bare C atoms and chains become graphite, so any other fragments can jam the face, and delay that by over 100 K. ", "rev-vdW-DF2": 0.0, "r²SCAN+rVV10": 0.0, "optB88-vdW": 0.0, "RPBE": 0.0}, {"member": "RhF6", "note": "At 350 °C rev-vdW-DF2 favours solid RhF3 after RhF6, by 0.72 eV an atom. The model keeps such atoms on top, for another dose to remove, so a real film may be less pure, or that solid. That rate is an upper bound, and the pressure can be several powers of ten off, so any etching, onset or end of growth there is unsure. At 150 °C in r²SCAN+rVV10; 150 °C in optB88-vdW the cycles don't settle, but swing, and their mean is given. Such swings need the model's uniform layer, and may not be real. Up to 400 °C the film is etched as RhF4 in only some functionals (350 to 375 °C in RPBE), so that may be their error. Up to 400 °C the film is etched as RhF5 in only some functionals (400 °C in RPBE), so that may be their error. Near or below the simulated amounts of F*, DFT's layers rebuild the face or react, so their saturation is unsure, and a real face may go on reacting.", "rev-vdW-DF2": 150.0, "r²SCAN+rVV10": 125.0, "optB88-vdW": 175.0, "RPBE": 75.0}, {"member": "RhH(CO)4", "note": "The precursor's carbon has no sink in the model's main runs, so any that stays shuts the face, and limits the growth by assumption. A lack of deposition by the precursor alone, or a window's upper end, is therefore no sign that it's stable. In the other limit, if its carbon can also become graphite with no barrier, which may be too easy, the precursor alone first goes on depositing at 75 °C in rev-vdW-DF2. Only bare C atoms and chains become graphite, so any other fragments can jam the face, and delay that by over 100 K.", "rev-vdW-DF2": 0.0, "r²SCAN+rVV10": 0.0, "RPBE": 0.0}, {"member": "RhH(PF3)4", "note": "Only thresholds tell the two apart, so it may still rise in step with the dose. ", "rev-vdW-DF2": 0.0, "r²SCAN+rVV10": 0.0, "optB88-vdW": 0.0, "RPBE": 0.0}, {"member": "[RhCl(CO)2]2", "note": "With shared crowding, 0 K. The precursor's carbon has no sink in the model's main runs, so any that stays shuts the face, and limits the growth by assumption. A lack of deposition by the precursor alone, or a window's upper end, is therefore no sign that it's stable. In the other limit, if its carbon can also become graphite with no barrier, which may be too easy, the precursor alone first goes on depositing at 250 °C in rev-vdW-DF2. Only bare C atoms and chains become graphite, so any other fragments can jam the face, and delay that by over 100 K. RhCl3 (which is assumed to be as volatile as RhI3) leaves as fast as its vapour pressure in the model allows at 475 to 650 °C in rev-vdW-DF2; 550 to 650 °C in r²SCAN+rVV10; 525 to 650 °C in optB88-vdW. That rate is an upper bound, and the pressure can be several powers of ten off, so any etching, onset or end of growth there is unsure. At 150 °C in optB88-vdW the cycles don't settle, but swing, and their mean is given. Such swings need the model's uniform layer, and may not be real. At 125 °C in rev-vdW-DF2 the face grows under a layer of RhCl3*, whose volatility is assumed and whose size is rough, so that growth may be false.", "rev-vdW-DF2": 175.0, "optB88-vdW": 150.0, "RPBE": 0.0}, {"member": "[RhCl(PF3)2]2", "note": "With shared crowding, 75 K. RhCl3 (which is assumed to be as volatile as RhI3) leaves as fast as its vapour pressure in the model allows at 550 to 625 °C in r²SCAN+rVV10; 525 °C in optB88-vdW. That rate is an upper bound, and the pressure can be several powers of ten off, so any etching, onset or end of growth there is unsure.", "rev-vdW-DF2": 150.0, "r²SCAN+rVV10": 150.0, "optB88-vdW": 150.0, "RPBE": 0.0}]}]}